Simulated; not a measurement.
{"formula": "La3ScSe6", "space_group": "Pnnm", "property": "orbital make-up of the electronic states", "method": {"name": "r²SCAN+rVV10, with Löwdin's projections of the states", "program": "our DFT code", "known_error": "In our tests on 61 crystals, our DFT code and VASP agreed within 0.05 eV on a centre and 1 point on a share nine times in ten, but another choice of orbitals often changes a share by 10 to 60% of itself, and typically moves a centre by 0.1 eV, or by 0.3 for an early metal's d and 0.7 for a metal's p."}, "notes": ["Our DFT code projects the states on free atoms' orbitals, made orthogonal by Löwdin's method, and our own script averages over energy, so counts and shares are approximate.", "A shell's centre is the mean energy of the middle 80% of its filled states, over all its element's atoms, and its marks are the means around their 10% and 90% points. Its count includes its share of the bonds, so a formally empty shell has one too.", "The shares of the highest filled and the lowest empty state are means over any states that are degenerate with them. Those within 0.3 eV can differ, since a flatter band nearby can outweigh that state.", "The rest of the states lies in shells that aren't named, such as most elements' outer s, or in no orbital, as between the atoms. Most metals' empty p shells aren't projected on, so their neighbours' counts and shares take in part of that weight.", "The d shells of La and Sc are wide enough to take in part of the neighbours' states, so their weight in the filled states can be too high.", "The f shell of La is empty in the free atom, so its count is mixed in from other states, and its weight in the filled states depends much on the projection.", "r²SCAN puts the empty f levels of La too low, so their share of the lowest empty states can be too high.", "These states are calculated without spin–orbit coupling, which would split Se 4p."], "caution": "The crystal's structure or ground state is in some doubt; see the notes after the results.", "structure": {"cell": {"a": 14.576, "b": 17.465, "c": 4.143}, "sites": [["La", "4g", 0.2461, 0.0992, 0], ["La", "4g", 0.3202, 0.8502, 0], ["La", "4g", 0.4501, 0.2831, 0], ["Sc", "2a", 0, 0, 0], ["Sc", "2c", 0, 0.5, 0], ["Se", "4g", 0.1027, 0.245, 0], ["Se", "4g", 0.125, 0.8949, 0], ["Se", "4g", 0.183, 0.4784, 0], ["Se", "4g", 0.1865, 0.7108, 0], ["Se", "4g", 0.4122, 0.5753, 0], ["Se", "4g", 0.4765, 0.1017, 0]], "relaxed_in": "r²SCAN+rVV10", "starting_structure": "a guess, made by putting other elements into another crystal's structure, and relaxing or resizing it with learned potentials"}, "values": {"filled_shells": {"La 5d": {"electrons_per_atom": 1.8, "centre_eV": null, "lower_mark_eV": null, "upper_mark_eV": -1.4}, "La 4f": {"electrons_per_atom": 0.2, "centre_eV": -1.71, "lower_mark_eV": -3.1, "upper_mark_eV": -0.8}, "Sc 3d": {"electrons_per_atom": 1.6, "centre_eV": null, "lower_mark_eV": null, "upper_mark_eV": -1.3}, "Se 4p": {"electrons_per_atom": 4.7, "centre_eV": -2.34, "lower_mark_eV": -3.8, "upper_mark_eV": -1.0}}, "shares_within_0.3_eV_of_the_valence_band_top_percent": {"Se 4p": 88, "La 4f": 4, "La 5d": 4, "Sc 3d": 1, "the rest": 3}, "shares_within_0.3_eV_of_the_conduction_band_bottom_percent": {"La 5d": 64, "Sc 3d": 19, "Se 4p": 7, "La 4f": 5, "the rest": 5}, "shares_of_the_highest_filled_state_percent": {"Se 4p": 91, "La 4f": 4, "La 5d": 2, "the rest": 3}, "shares_of_the_lowest_empty_state_percent": {"La 5d": 70, "Sc 3d": 18, "Se 4p": 4, "La 4f": 2, "the rest": 6}}, "ground_state": {"method": "r²SCAN+rVV10", "program": "our DFT code", "energy_above_hull_meV_per_atom": 0, "magnetic_order": "none"}, "notes_on_the_results": {"notes": ["Part of La 5d lies far down, among the s bands, which pull its lower mark down to −11.3 eV, and can pull its centre too, which comes out at −3.41 eV, so neither is given as a value.", "Part of Sc 3d lies far down, among the s bands, which pull its lower mark down to −8.2 eV, and can pull its centre too, which comes out at −2.53 eV, so neither is given as a value.", "Energies are from the valence-band top, and states are counted down to −12 eV, or −17 for La 5d, Sc 3d and Se 4p. A shell may have gaps between its marks, so its centre is a mean and needn't be a level. Weight in a distant band can pull a mark far out, and the centre too.", "The remaining notes are on the crystal's structure and ground state.", "At its size, the gap in r²SCAN+rVV10 is typically 20 to 40% too narrow, by our tests, and can be under half the real one."]}, "run_times": {"this_property": ["Our DFT code, r²SCAN+rVV10 single point with density of states (40 atoms, 63 k-points, 224-point k-mesh for the density of states): 6.9 min on 16 vCPUs (AMD EPYC)."]}}